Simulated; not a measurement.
{"material": "Pm-3m NiAl(110) on Pm-3m CsCl(110)", "family": "metals on semiconductors and insulators", "design": {"substrate": "CsCl", "film": "NiAl", "fit": 1}, "method": "One abrupt interface between two stoichiometric slabs in vacuum, at 0 K, with the film strained to the substrate. Indices are on the axes of each space group's standard setting. Each crystal was relaxed beforehand in r²SCAN+rVV10 in VASP. The learned potential PET-MAD ranked its faces and endings, and with D3 chose the arrangement, and but for magnetic metals and some other magnets set the film's thinning and inner displacements and each slab's far face, which DFT holds as they are. r²SCAN+rVV10 in our DFT code (PAW, 480 eV, dipole correction) relaxed up to 6 Å on each side of the interface, and the same atoms of each slab alone, for up to three pairs of endings. The values are those of the pair with the highest work of separation less the cost of its two cuts, which is the potential's less what the bare slabs gain in DFT. Band edges are those of the unstrained bulk crystals in HSE06, plus any spin–orbit shift from r²SCAN in VASP, lined up by the atoms' potentials in each slab's middle, and followed to the interface along any field there.", "check_against_measurements": {"summary": "The barriers were compared with published measurements on 249 pairs, whatever face was measured and with a pair's two barriers related by its measured gap, and were 0.45 eV off for electrons and 0.53 for holes (root mean square), with the largest misses on wide gaps. Their differences between two substrates under one metal beat predicting none, though for electrons only narrowly without the gaps of over 5 eV, but those between two metals on one substrate didn't: they were 0.44 eV off against 0.38, though 70% of those measured at 0.2 eV or more had the right sign. The works were compared with those of 62 pairs, mostly from liquid drops on ceramics or glass and then raised by 28% (the median by which the solid metals' calculated surface energies exceed their liquids' measured surface tensions), and were 0.76 J/m² too high on average, most of all on nitrides, SiC and diamond, and their differences were worse than predicting none (1.04 against 0.54 J/m²). The dipole is unchecked. Where two metals' barriers were calculated to differ by 0.65 eV or more, the measured difference was typically a third of that, so a ranking of metals is the calculation's, and may not hold in real contacts. The 25 electron barriers that were calculated at 0.6 eV or less, with 1.5 eV or more for holes, were 0.5 eV too low on average. About a fifth of the library was added after this comparison: most of its magnets, ordered alloys and semimetals, every crystal of over 24 atoms, and those with Pr, Nd or a noble gas. Eleven electron barriers with those metals, seven of them Cr's, were then 0.77 eV off, or 0.43 without Cr on BN, which was 2.2 eV too low. Three more were stopped unfinished.", "properties": {"electron barrier": {"bar": "missed, with an error in a change of substrate of 0.63 eV, against a bar of 0.40 and 1.31 for predicting no change", "least_change_taken_as_resolved": "0.65 eV"}, "hole barrier": {"bar": "missed, with an error in a change of substrate of 0.80 eV, against a bar of 0.40 and 1.71 for predicting no change", "least_change_taken_as_resolved": "0.8 eV"}}, "failed": {"a barrier's change between two metals on one substrate": "an error of 0.44 eV, against a bar of 0.40 and 0.38 for predicting no change", "work of separation": "an error in a change of 1.04 J/m², against a bar of 0.45 and 0.54 for predicting no change"}}, "known_limit": "Against measurements of liquid metals on crystals with a gap, this method's works of separation did worse than predicting no change. They are those of ideal, clean faces, and can be many times the measured ones, above all on diamond, SiC and nitrides.", "warnings": ["Nothing tests whether the two crystals would react, or whether this interface could be grown. Other faces, endings or oxygen contents can give very different values."], "substrate": {"formula": "CsCl", "space_group": "Pm-3m", "lattice_lengths_A": [4.092, 4.092, 4.092], "face": "(110)", "cells_in_the_ending": 1, "outer_planes_before_relaxing": "CsCl, CsCl at 2.9 Å", "hse06_gap_eV": 6.59, "r2scan_rvv10_gap_without_spin_orbit_coupling_eV": 5.82, "spin_orbit_coupling_included": true, "bare_ionisation_energy_eV": 6.45, "bare_electron_affinity_eV": -0.14}, "film": {"formula": "NiAl", "space_group": "Pm-3m", "lattice_lengths_A": [2.857, 2.857, 2.857], "face": "(110)", "cells_in_the_ending": 1, "outer_planes_before_relaxing": "NiAl, NiAl at 2.0 Å", "note": "The lattice lengths are the unstrained crystal's, and the bare levels the strained film's.", "bare_work_function_eV": 4.91}, "fit": "2 cells of NiAl(110) on 1 of CsCl(110), with [1-10] along [001], in 23.7 Å² and 38 atoms; the film is strained by +1.3% and +1.3% in the plane and −0.5% along its normal", "values": {"electron_barrier_eV": 3.09, "hole_barrier_eV": 3.5, "work_of_separation_J_per_m2": 0.38, "shortest_distance_across_A": 2.91, "interface_dipole_eV": 1.96}, "standard_errors": {}, "definitions": {"electron_barrier_eV": "The substrate's conduction edge less the Fermi level.", "hole_barrier_eV": "The Fermi level less the substrate's valence edge.", "work_of_separation_J_per_m2": "The energy to part the interface into two relaxed slabs, with the film still strained.", "shortest_distance_across_A": "The shortest distance between an atom of the substrate and one of the film.", "interface_dipole_eV": "How far joining raises the film's levels against the substrate's, from where a common vacuum level puts them."}, "search": ["the learned potential PET-MAD, with D3's dispersion, relaxed 32 placings, and has a work of separation of 0.29 J/m² for this one", "CsCl ends, before relaxing and in one cell of its face, in CsCl, CsCl at 2.9 Å", "NiAl ends, before relaxing and in one cell of its face, in NiAl, NiAl at 2.0 Å"], "other_endings": [], "bonding": "shortest distance across 2.91 Å (Al–Cl, the film's atom first); contacts within 1.17 times their covalent radii and 0.7 Å of both atoms' shortest: Ni–Cs 8.4 per nm² at 3.74–3.76 Å, Al–Cs 8.4 per nm² at 3.91–3.92 Å", "structure": {"cell_A": [[4.092, 0.0, 0.0], [0.0, 5.788, 0.0], [0.0, 0.0, 44.8]], "symbols": "Cs Cl Cs Cl Cs Cl Cs Cl Cs Cl Cs Cl Cs Cl Ni Al Ni Al Ni Al Ni Al Ni Al Ni Al Ni Al Ni Al Ni Al Ni Al Ni Al Ni Al", "substrate_atoms": 14, "positions_from_the_learned_potential_A": [[0.0, 5.79, 7.06], [2.05, 2.89, 7.08], [0.01, 2.9, 9.95], [2.04, 0.0, 9.93], [0.0, 0.0, 12.86], [2.05, 2.89, 12.86], [0.0, 2.89, 15.76], [2.05, 0.0, 15.76], [0.0, 0.0, 18.65], [2.05, 2.89, 18.65], [4.08, 2.89, 21.59], [2.04, 5.78, 21.53], [0.01, 0.02, 24.39], [2.05, 2.91, 24.59], [2.06, 4.38, 37.61], [0.01, 0.04, 37.74], [0.02, 4.37, 35.65], [2.06, 0.03, 35.7], [2.06, 4.37, 33.7], [0.01, 0.03, 33.69], [0.01, 4.38, 31.69], [2.06, 0.04, 31.68], [2.06, 4.35, 29.72], [0.01, 0.03, 29.69], [0.01, 4.36, 27.78], [2.06, 0.03, 27.72], [2.06, 1.48, 37.61], [0.01, 2.93, 37.74], [0.02, 1.48, 35.65], [2.06, 2.93, 35.7], [2.06, 1.48, 33.7], [0.01, 2.93, 33.69], [0.02, 1.48, 31.68], [2.06, 2.93, 31.7], [2.06, 1.51, 29.71], [0.02, 2.93, 29.68], [0.01, 1.49, 27.78], [2.06, 2.93, 27.42]], "relaxed_positions_A": [[0.0, 5.79, 7.06], [2.05, 2.89, 7.08], [0.01, 2.9, 9.95], [2.04, 0.0, 9.93], [0.0, 0.0, 12.86], [2.05, 2.89, 12.86], [0.0, 2.89, 15.76], [2.05, 0.0, 15.76], [0.0, 0.0, 18.65], [2.05, 2.89, 18.65], [4.09, 2.9, 21.57], [2.05, 5.79, 21.51], [0.01, 0.01, 24.35], [2.05, 2.91, 24.52], [2.06, 4.37, 37.64], [0.02, 0.03, 37.76], [0.02, 4.37, 35.68], [2.06, 0.03, 35.73], [2.06, 4.37, 33.72], [0.02, 0.03, 33.71], [0.02, 4.38, 31.69], [2.06, 0.03, 31.7], [2.06, 4.35, 29.7], [0.02, 0.03, 29.7], [0.02, 4.37, 27.81], [2.06, 0.03, 27.69], [2.06, 1.48, 37.64], [0.02, 2.93, 37.76], [0.02, 1.48, 35.68], [2.06, 2.93, 35.73], [2.06, 1.48, 33.72], [0.02, 2.93, 33.71], [0.02, 1.48, 31.69], [2.06, 2.93, 31.71], [2.06, 1.5, 29.7], [0.02, 2.93, 29.68], [0.02, 1.48, 27.81], [2.06, 2.93, 27.43]], "largest_force_eV_per_A": 0.014}, "run_times": ["structure search with the learned potential PET-MAD and D3 (38 atoms): 86 s on 16 vCPUs (AMD EPYC).", "r²SCAN+rVV10 potentials and edges of a bulk crystal in our DFT code (2 atoms): 5 s on 16 vCPUs (AMD EPYC).", "HSE06 band edges of a bulk crystal in our DFT code (2 atoms): 5 s on 16 vCPUs (AMD EPYC).", "r²SCAN+rVV10 relaxation of a slab in our DFT code, 3 runs (14 to 38 atoms): 17 to 61 s each on 16 vCPUs (AMD EPYC, Intel Xeon).", "r²SCAN+rVV10 single point of a slab in our DFT code, 3 runs (14 to 38 atoms): 18 to 78 s each on 16 vCPUs (AMD EPYC, Intel Xeon)."]}